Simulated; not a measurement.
{"property": "cleavage with guests", "host": "Rh", "host_structure": "fcc", "plane": "(1 1 1)", "guest": "Be on Rh sites", "coverage": "4.0 per nm², which is 1 in 4 of the plane's own cells", "series": ["The cleavage of fcc Rh on (1 1 1), with guests on Rh sites, 1 in 4 cells", "The cleavage of fcc Rh on (1 1 1), with Be on Rh sites"], "definition": "The guests lie in an ordered sheet at the cut. The work of separation is the energy to part the crystal at a cut, per unit area, and so is the sum of the two new faces' energies. The rigid one moves the two sides apart with no atom relaxed, and the traction is its slope with the opening. The relaxed work's change for each guest is the guest's energy on the new face less that in the crystal, which is the segregation energy in Rice and Wang's theory of embrittlement. A negative one weakens the crystal. The number of guests is fixed, as in a fast fracture, and every cell is neutral. The relaxed work takes them from their lowest form in the crystal to their lowest on a face, and the rigid one parts the crystal as it has relaxed around them. The rigid values are those of one cut. The cut one layer further along, or one that leaves the guests on the other half, can be weaker. Other defects of the same atoms in the crystal, such as an interstitial guest beside a vacancy, weren't searched, and may be lower. The z axis is the plane's normal, so a slab's upper face is (1 1 1).", "method": "r²SCAN in VASP 6.6.1 (a patched build), on 28 sites that are 15.4 Å thick, in a cell of 5.37 × 5.37 Å at 60°, with about 12.5 Å of vacuum once they're apart. The learned potential PET-MAD ranked the plane's cuts, of which r²SCAN's lowest was taken, and searched the clean faces for a reconstruction in this cell. It then relaxed the guest from the faces' outermost Rh sites, and from each sort of Rh site in the crystal, in 22 relaxations. r²SCAN relaxed the lowest forms, and every value and structure here is DFT's. In the crystal the plane's lattice and the cell's lean were held, and its height relaxed on the coarser mesh, so the traction at no opening isn't quite zero. The guest was given no moment of its own in its relaxations. In the guest's relaxations, the host's own atoms were given moments only on a face whose clean form has some. Proposed forms in which a layer peels off, or a whole dense plane of a clean face slides onto other sites, were left out, since in a metastable crystal they begin another phase. The slab's middle, with 4 of its atoms, was held as in the crystal. The rest was relaxed on 25 k-points, and the energy is on 75 k-points, with Methfessel–Paxton smearing of 0.16 eV and, where its faces differ, a dipole correction. A relaxation had that only if the slab has a gap and its two vacuum levels differ by over 1 eV. The closed cell has the same points in the plane, and its cut was opened by lengthening its third vector, with fewer points along that as it opens, which can move the curve's tail by up to 3% of the work. All values are from plane waves to 600 eV and the PAW datasets Rh_sv_GW and Be. Stresses were corrected for the basis's Pulay stress. Moments, parallel on each face, were tried on any d elements among the atoms that lose bonds. A magnetic state is given if it's over 4 meV lower, so where moments are just setting in, a traction can be too high by a few per cent of the peak. PBEsol, RPBE and r²SCAN+rVV10 repeated the key energies, and the traction at r²SCAN's peak, as single points on its structures, strained to their own lattices, but for r²SCAN+rVV10, which is on r²SCAN's. The other functionals had the starting moments of r²SCAN's magnetic states, and tried no others. Bader's charges are from critic2. Neighbours are listed out to 3.28 Å, or to 1.22 times the nearest one's distance if that is more, and gaps are those on the k-mesh. There is no spin–orbit coupling, zero-point motion or temperature.", "known_errors": "On the cases calculated so far, the main method missed its check against published measurements, most of them taken from abstracts or at second hand: against solutes' measured enthalpies of segregation to elements' surfaces, the sign was right in 63 of 69. The size was off by 85% (0.33 eV) at the median of 30, and typically 1.7 times the measured one, and the order was right in 87% of the pairs whose measurements differ by over 30%. In a few tests, a finer k-mesh, a thicker slab or single points in a second code, our DFT code, moved a guest's change in the relaxed work by about 0.01 eV, or under 1% of its cell's work. A harder search of 9 random cases moved none by over 0.01 eV. Those forms are included, but a face, or a guest on a site, may have a lower one too. The changes in the rigid work and the traction depend far more on the guest's form, and on how it lies to the cut: with N in AlN, two equally low forms give the first as 0.0 and −1.0 eV. ", "doubts": ["Some of these results are doubtful; see the notes after them."], "change_in_the_relaxed_work_eV_per_guest": {"r2SCAN": -0.08, "PBEsol": -0.11, "RPBE": -0.03, "r2SCAN+rVV10": -0.17}, "agreement_on_that_change": "A method is within 0.03 eV of zero, so the sign is unsure. The methods span 0.14 eV, or 144% of their mean size.", "change_in_the_relaxed_work_percent": {"r2SCAN": -1.1, "PBEsol": -1.5, "RPBE": -0.5, "r2SCAN+rVV10": -2.1}, "change_in_the_rigid_work_eV_per_guest": {"r2SCAN": 0.05, "PBEsol": 0.01, "RPBE": 0.13, "r2SCAN+rVV10": -0.04}, "change_in_the_peak_traction_percent": {"r2SCAN": -0.7, "PBEsol": -2.8, "RPBE": -0.8, "r2SCAN+rVV10": -1.5}, "agreement_on_the_traction's_change": "A method is within 1.5 percentage points of zero, so the sign is unsure. The methods span 2.1 percentage points, or 145% of their mean size.", "relaxed_work_of_separation_J_per_m2": {"with_guests": {"r2SCAN": 4.49, "PBEsol": 4.83, "RPBE": 3.64, "r2SCAN+rVV10": 5.21}, "clean": {"r2SCAN": 4.54, "PBEsol": 4.91, "RPBE": 3.65, "r2SCAN+rVV10": 5.32}}, "peak_traction_GPa": {"with_guests": {"r2SCAN": 34.3, "PBEsol": 36.8, "RPBE": 29.6, "r2SCAN+rVV10": 36.5}, "clean": {"r2SCAN": 34.5, "PBEsol": 37.8, "RPBE": 29.8, "r2SCAN+rVV10": 37.1}}, "cut": {"bonds_broken_in_the_cell": "12 Rh–Rh of 2.69 Å", "outermost_atoms": "4 Rh on both faces", "gap_between_its_atomic_planes_ang": 2.19}, "perfect_crystal_r2SCAN": {"space_group": "Fm-3m (225)", "conventional_cell_to_which_the_indices_refer": {"a_ang": 3.8}, "atoms": [{"element": "Rh", "neighbours_ang": "12 Rh at 2.687", "bader_charge_e": 0.0}]}, "guest_in_the_crystal_r2SCAN": {"distance_from_the_cut's_middle_ang": 1.07, "neighbours_ang": "6 Rh at 2.638, 6 Rh at 2.687", "bader_charge_e": 1.49, "expansion_along_the_normal_on_the_coarser_mesh_ang": -0.06, "that_on_the_finer_mesh_estimated_from_its_remaining_stress_ang": -0.08, "starts_on_the_coarser_mesh": [{"start": "one of the search's", "ended": "as the one given"}], "structure": {"cell_ang": [[5.374, 0.0, 0.0], [2.687, 4.654, 0.0], [-2.687, -1.551, 15.303]], "atoms_ang": ["Rh 1.344 0.776 1.072", "Rh 2.689 1.552 3.262", "Rh 4.031 2.327 5.462", "Rh 5.376 3.104 7.658", "Rh 6.718 3.879 9.843", "Rh 8.070 4.659 12.069", "Rh 2.696 3.098 1.047", "Rh 4.031 3.877 3.262", "Rh 5.376 4.654 5.459", "Rh 6.718 5.428 7.658", "Rh 8.063 6.205 9.855", "Rh 9.405 6.971 12.069", "Rh 10.749 7.757 14.210", "Rh 4.031 0.786 1.047", "Rh 5.373 1.552 3.262", "Rh 6.718 2.329 5.459", "Rh 8.060 3.104 7.658", "Rh 9.405 3.880 9.855", "Rh 10.740 4.659 12.069", "Rh 12.092 5.430 14.210", "Rh 5.365 3.098 1.047", "Rh 6.718 3.879 3.274", "Rh 8.060 4.654 5.459", "Rh 9.405 5.430 7.654", "Rh 10.747 6.205 9.855", "Rh 12.092 6.981 12.045", "Rh 13.436 7.757 14.210", "Be 9.405 5.430 14.210"]}}, "guest_on_a_face_r2SCAN": {"face": "upper", "height_over_the_host's_outermost_atom_ang": -0.24, "neighbours_ang": "3 Rh at 2.431, 6 Rh at 2.698", "bader_charge_e": 1.38, "work_function_eV": {"upper_face": 4.92, "lower_face": 5.15}, "starts_on_the_coarser_mesh": [{"start": "one of the search's", "ended": "as the one given"}], "structure": {"cell_ang": [[5.374, 0.0, 0.0], [2.687, 4.654, 0.0], [0.0, 0.0, 25.7]], "atoms_ang": ["Rh 1.344 0.775 6.291", "Rh 2.689 1.552 8.442", "Rh 4.031 2.327 10.628", "Rh 5.375 3.102 12.832", "Rh 6.719 3.878 14.988", "Rh 8.070 4.658 17.239", "Rh 2.688 3.102 6.296", "Rh 4.031 3.877 8.442", "Rh 5.374 4.654 10.617", "Rh 6.719 5.430 12.832", "Rh 8.063 6.205 15.053", "Rh 9.406 6.972 17.239", "Rh 10.753 7.755 19.359", "Rh 4.031 0.775 6.296", "Rh 5.374 1.552 8.442", "Rh 6.719 2.326 10.617", "Rh 8.062 3.102 12.832", "Rh 9.406 3.879 15.053", "Rh 10.741 4.658 17.239", "Rh 12.093 5.434 19.359", "Rh 5.375 3.102 6.296", "Rh 6.719 3.878 8.439", "Rh 8.063 4.654 10.617", "Rh 9.406 5.430 12.832", "Rh 10.748 6.205 15.053", "Rh 12.093 6.981 17.225", "Rh 13.433 7.755 19.359", "Be 9.406 5.430 19.117"]}}, "clean_slab_r2SCAN": {"work_function_eV": 5.12, "largest_move_from_the_crystal's_sites_ang": 0.05}, "rigid_opening_with_guests_r2SCAN": {"columns": ["opening_ang", "energy_J_per_m2", "traction_GPa", "largest_moment_muB"], "rows": ["0 | 0.0 | 0.56 | –", "0.25 | 0.428 | 28.6 | –", "0.45 | 1.075 | 34.3 | –", "0.65 | 1.753 | 32.7 | –", "0.9 | 2.502 | 27.0 | –", "1.4 | 3.545 | 15.3 | –", "2.2 | 4.29 | 5.07 | 0.38", "apart | 4.628 | – | 0.37"]}, "rigid_opening_clean_r2SCAN": {"columns": ["opening_ang", "energy_J_per_m2", "traction_GPa"], "rows": ["0 | 0.0 | 0.17", "0.25 | 0.437 | 29.2", "0.45 | 1.093 | 34.5", "0.65 | 1.77 | 32.6", "0.9 | 2.513 | 26.8", "1.4 | 3.545 | 15.1", "2.2 | 4.276 | 4.88", "apart | 4.594 | –"]}, "notes_on_the_results": {"doubts": ["From either of two starts, a single point for PBEsol's value kept under half the moments of the state that it repeats, so it may be another magnetic state's.", "From either of two starts, a single point for RPBE's value kept under half the moments of the state that it repeats, so it may be another magnetic state's.", "r²SCAN gave the host's atoms at the faces moments of up to 0.37 μB, though the crystal isn't a magnet. It tends to overstate metals' magnetism."]}, "run_times": ["r²SCAN relaxation of the crystal, in VASP (1 atoms): 168 s on 16 vCPUs (AMD EPYC).", "a search of cuts and their faces on the learned potential PET-MAD (7 atoms): 60 s on 16 vCPUs (Intel Xeon).", "r²SCAN relaxation of a slab, in VASP (7 atoms): 399 s on 16 vCPUs (AMD EPYC).", "r²SCAN trial of moments, in VASP (7 atoms): 632 s on 16 vCPUs (AMD EPYC).", "r²SCAN relaxation of a slab, from a shake, in VASP (7 atoms): 745 s on 16 vCPUs (AMD EPYC).", "a search of faces in a wider cell on the learned potential PET-MAD (28 atoms): 215 s on 16 vCPUs (AMD EPYC).", "r²SCAN relaxation of a slab, in VASP, 2 runs (28 atoms): 482 to 1,317 s each on 32 vCPUs (AMD EPYC).", "r²SCAN trial of moments, in VASP (28 atoms): 1,344 s on 32 vCPUs (AMD EPYC).", "r²SCAN relaxation of a slab, from a shake, in VASP (28 atoms): 6,677 s on 32 vCPUs (AMD EPYC).", "a search of a guest's sites on the learned potential PET-MAD (28 atoms): 103 s on 16 vCPUs (AMD EPYC).", "r²SCAN single point of the closed cell, in VASP, 3 runs (28 atoms): 384 to 834 s each on 32 vCPUs (AMD EPYC, Intel Xeon).", "r²SCAN single point of a slab, in VASP, 4 runs (28 atoms): 1,289 to 6,197 s each on 32 vCPUs (AMD EPYC, Intel Xeon).", "r²SCAN single point of a partly opened cut, in VASP, 12 runs (28 atoms): 842 to 5,852 s each on 32 vCPUs (AMD EPYC, Intel Xeon).", "PBEsol relaxation of the crystal, in VASP (1 atoms): 27 s on 16 vCPUs (AMD EPYC).", "PBEsol single point of the closed cell, in VASP, 2 runs (28 atoms): 501 to 765 s each on 32 vCPUs (AMD EPYC).", "PBEsol single point of a slab, in VASP, 5 runs (28 atoms): 475 to 2,146 s each on 32 vCPUs (AMD EPYC, Intel Xeon).", "PBEsol single point of a partly opened cut, in VASP, 2 runs (28 atoms): 564 to 605 s each on 32 vCPUs (AMD EPYC).", "RPBE relaxation of the crystal, in VASP (1 atoms): 35 s on 16 vCPUs (AMD EPYC).", "RPBE single point of the closed cell, in VASP, 2 runs (28 atoms): 401 to 519 s each on 32 vCPUs (AMD EPYC, Intel Xeon).", "RPBE single point of a slab, in VASP, 5 runs (28 atoms): 646 to 5,316 s each on 32 vCPUs (AMD EPYC, Intel Xeon).", "RPBE single point of a partly opened cut, in VASP, 2 runs (28 atoms): 666 to 758 s each on 32 vCPUs (AMD EPYC).", "r²SCAN+rVV10 single point of the closed cell, in VASP, 2 runs (28 atoms): 573 to 1,129 s each on 32 vCPUs (AMD EPYC).", "r²SCAN+rVV10 single point of a slab, in VASP, 4 runs (28 atoms): 882 to 2,737 s each on 32 vCPUs (AMD EPYC, Intel Xeon).", "r²SCAN+rVV10 single point of a partly opened cut, in VASP, 2 runs (28 atoms): 1,178 to 1,624 s each on 32 vCPUs (AMD EPYC).", "r²SCAN relaxation of the crystal with its guest, in VASP (28 atoms): 932 s on 32 vCPUs (Intel Xeon)."]}